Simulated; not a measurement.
{"material": "amorphous Si₅₁Al₄₁Ti₈ oxide", "family": "silicate, aluminate and oxynitride glasses", "design": {"Al": 41, "Mg": 0, "Sr": 0, "La": 0, "Y": 0, "Sc": 0, "Ta": 0, "Ti": 8, "nitrogen": 0}, "nominal_atomic_percent": {"Si": 18.25, "Al": 14.67, "Ti": 2.86, "O": 64.22}, "method": "One small cell of this glass, which a learned potential quenched from the melt. r²SCAN in the DFT code relaxed the atoms without spin, in a cell whose volume the potential had set, and HSE06 was run on the result. A gap lies between a cell's highest filled and lowest empty levels at Γ, so tail and defect states count. The formation energy is from the elements' crystals and O₂ and N₂ molecules, with no correction. The quench is many orders of magnitude faster than any real melt's, and the glass has no hydrogen or pores, so a deposited film may be denser or lighter. This composition may crystallise or unmix when it is really melted.", "check_against_measurements": "None of these values has been checked against measurements.", "atoms_in_the_cell": {"Al": 12, "O": 52, "Si": 14, "Ti": 3}, "shows_crystalline_order": false, "formation_energy_ev_per_atom": -3.03, "r2scan_gap_ev": 3.02, "hse06_gap_ev": 4.45, "relaxation": {"converged": true, "steps": 6, "energy_change_ev": -0.091, "largest_force_left_ev_per_angstrom": 0.055}, "structure_from_the_learned_potential": {"cubic_cell_side_angstrom": 10.385, "positions_angstrom": {"Al": [[9.645, 8.286, 0.668], [2.408, 9.021, 0.498], [7.788, 4.105, 4.211], [10.139, 8.089, 5.495], [8.549, 9.215, 3.12], [4.066, 7.855, 7.955], [6.103, 0.286, 2.334], [6.4, 9.788, 7.205], [7.376, 6.763, 4.317], [8.934, 5.436, 1.676], [3.382, 1.203, 1.228], [5.333, 9.4, 10.138]], "O": [[4.786, 1.601, 2.344], [7.077, 5.304, 5.4], [5.266, 2.404, 9.691], [6.147, 7.878, 4.982], [5.066, 6.532, 7.532], [8.743, 7.99, 4.401], [2.955, 5.438, 5.196], [10.003, 9.498, 2.099], [0.492, 1.771, 6.028], [3.206, 3.847, 8.81], [6.454, 0.214, 0.528], [1.029, 7.121, 4.914], [2.704, 2.679, 0.711], [5.684, 3.869, 7.622], [8.006, 8.159, 1.738], [7.937, 6.173, 7.934], [5.09, 9.355, 2.836], [1.963, 0.169, 1.702], [1.707, 5.437, 2.807], [8.717, 8.122, 9.583], [8.335, 5.546, 3.322], [7.013, 0.775, 8.133], [0.25, 1.361, 3.405], [7.574, 0.215, 3.192], [9.162, 3.213, 4.67], [5.975, 6.891, 2.812], [10.096, 7.718, 7.335], [5.67, 7.824, 0.349], [5.213, 9.143, 8.389], [10.272, 6.64, 1.266], [2.876, 8.145, 9.237], [0.285, 9.701, 5.341], [7.465, 5.837, 0.816], [1.476, 3.425, 4.359], [3.605, 7.742, 4.254], [1.321, 10.187, 7.702], [10.169, 1.363, 0.796], [4.531, 2.221, 4.91], [8.407, 2.642, 9.8], [3.833, 3.961, 3.179], [3.829, 10.147, 0.279], [5.335, 10.347, 5.964], [2.737, 0.419, 5.569], [0.726, 8.908, 10.104], [6.458, 3.3, 3.456], [2.698, 7.735, 6.801], [4.018, 1.78, 7.426], [0.641, 3.309, 9.603], [2.33, 7.635, 1.51], [2.002, 5.294, 0.228], [9.621, 3.898, 1.394], [7.727, 8.682, 7.128]], "Si": [[8.545, 7.683, 8.064], [1.54, 6.261, 1.45], [2.494, 4.56, 3.895], [5.108, 8.065, 3.774], [2.153, 3.767, 10.056], [6.727, 7.153, 1.321], [0.188, 2.488, 4.596], [4.517, 3.004, 8.36], [9.815, 2.844, 0.211], [4.178, 1.06, 5.971], [0.409, 0.565, 2.034], [4.941, 2.833, 3.495], [2.573, 7.032, 5.292], [1.215, 0.334, 6.141]], "Ti": [[6.414, 5.476, 7.168], [1.266, 8.527, 8.327], [6.918, 1.609, 9.645]]}}, "structure_relaxed_by_dft": {"cubic_cell_side_angstrom": 10.385, "positions_angstrom": {"Al": [[9.627, 8.292, 0.683], [2.414, 9.017, 0.503], [7.788, 4.104, 4.22], [10.141, 8.076, 5.478], [8.532, 9.226, 3.126], [4.057, 7.825, 7.944], [6.102, 0.277, 2.346], [6.391, 9.801, 7.205], [7.348, 6.757, 4.303], [8.933, 5.431, 1.671], [3.385, 1.21, 1.213], [5.343, 9.397, 10.12]], "O": [[4.792, 1.596, 2.336], [7.049, 5.305, 5.396], [5.245, 2.387, 9.726], [6.128, 7.88, 4.983], [5.09, 6.525, 7.493], [8.726, 7.994, 4.41], [2.971, 5.432, 5.168], [9.998, 9.506, 2.102], [0.503, 1.762, 6.033], [3.209, 3.854, 8.824], [6.455, 0.201, 0.534], [1.015, 7.082, 4.908], [2.673, 2.683, 0.729], [5.729, 3.872, 7.696], [8.003, 8.163, 1.743], [7.934, 6.196, 7.943], [5.083, 9.352, 2.83], [1.962, 0.159, 1.698], [1.701, 5.434, 2.802], [8.717, 8.149, 9.584], [8.341, 5.543, 3.326], [6.99, 0.773, 8.182], [0.252, 1.359, 3.415], [7.57, 0.232, 3.199], [9.162, 3.203, 4.678], [5.992, 6.899, 2.811], [10.092, 7.737, 7.333], [5.688, 7.824, 0.331], [5.197, 9.126, 8.371], [10.273, 6.65, 1.269], [2.862, 8.148, 9.22], [0.328, 9.678, 5.338], [7.479, 5.838, 0.793], [1.486, 3.409, 4.352], [3.585, 7.747, 4.24], [1.317, 10.177, 7.707], [10.167, 1.371, 0.804], [4.528, 2.238, 4.902], [8.386, 2.649, 9.83], [3.829, 3.961, 3.146], [3.831, 10.139, 0.27], [5.369, 0.01, 5.956], [2.765, 0.41, 5.619], [0.731, 8.905, 10.111], [6.461, 3.302, 3.441], [2.698, 7.712, 6.782], [4.05, 1.817, 7.426], [0.638, 3.285, 9.579], [2.358, 7.616, 1.495], [1.974, 5.284, 0.219], [9.651, 3.907, 1.379], [7.735, 8.719, 7.138]], "Si": [[8.536, 7.702, 8.07], [1.538, 6.256, 1.442], [2.497, 4.548, 3.881], [5.094, 8.061, 3.768], [2.134, 3.761, 10.049], [6.732, 7.145, 1.314], [0.188, 2.486, 4.606], [4.531, 3.015, 8.395], [9.811, 2.841, 0.195], [4.198, 1.09, 5.981], [0.415, 0.571, 2.04], [4.941, 2.841, 3.477], [2.562, 7.014, 5.273], [1.231, 0.331, 6.135]], "Ti": [[6.432, 5.466, 7.179], [1.233, 8.537, 8.341], [6.909, 1.605, 9.682]]}}, "run_times": ["a learned potential's quench at 7 K/ps in LAMMPS, 4 melts to a run, 4 runs (397 to 402 atoms): 4,679 to 5,575 s each on 4 vCPUs (AMD EPYC, Intel Xeon).", "a learned potential's quench of 6 small cells in LAMMPS (81 atoms): 143 s on 4 vCPUs (AMD EPYC).", "r²SCAN relaxation, 6 runs (81 atoms): 20 to 84 s each on 16 vCPUs (AMD EPYC).", "r²SCAN single point, 6 runs (81 atoms): 5 to 9 s each on 16 vCPUs (AMD EPYC, Intel Xeon).", "HSE06 single point, 6 runs (81 atoms): 14 to 32 s each on 16 vCPUs (AMD EPYC, Intel Xeon)."]}